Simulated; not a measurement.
{"formula": "ScMn3Pt12", "space_group": "P4/mmm", "property": "Bader charges", "method": {"name": "r²SCAN, with Bader's analysis of the density", "program": "our DFT code", "known_error": "In our tests on over 100 crystals, our DFT code's and VASP's mean charges of an element differed by 0.01 e in the median, and by about 0.3 e at most, in perchlorates, where our DFT code's match a calculation with all the electrons."}, "notes": ["Sites are numbered by element in the order of the structure's list, and are given only where an element's atoms differ by 0.05 e or more.", "A Bader charge is not an oxidation state: in a salt it's usually smaller, and in an alloy it also counts how the atoms share the space.", "Our own script averages the atoms' charges, and gives any maximum of the density on a bond between two like atoms of a non-metal or metalloid to those atoms.", "Electrons between the atoms, as in an electride, count as an atom's unless the density has a maximum there.", "The values leave out spin–orbit coupling.", "The remaining notes are on the crystal's structure and ground state.", "r²SCAN can give a metal moments that are too large, or that the real one lacks, and can choose the wrong order."], "caution": "The crystal's structure or ground state is in some doubt; see the notes after the results.", "structure": {"cell": {"a": 3.928, "c": 15.709}, "sites": [["Sc", "1a", 0, 0, 0], ["Mn", "1b", 0, 0, 0.5], ["Mn", "2g", 0, 0, 0.2532], ["Pt", "1c", 0.5, 0.5, 0], ["Pt", "1d", 0.5, 0.5, 0.5], ["Pt", "2h", 0.5, 0.5, 0.252], ["Pt", "4i", 0, 0.5, 0.1282], ["Pt", "4i", 0, 0.5, 0.3763]], "relaxed_in": "r²SCAN", "starting_structure": "a guess, made by putting other elements into another crystal's structure, and relaxing or resizing it with learned potentials"}, "values": {"mean_charges_e": {"Sc": 1.72, "Mn": 1.12, "Pt": -0.42}, "charges_of_unlike_sites_e": {"Pt1": -0.57, "Pt2": -0.37, "Pt3": -0.38, "Pt4": -0.47, "Pt5": -0.38}, "mean_basin_volumes_Å3": {"Sc": 9.0, "Mn": 9.6, "Pt": 17.0}}, "ground_state": {"method": "r²SCAN", "program": "our DFT code", "energy_above_hull_meV_per_atom": 3, "magnetic_order": "ferromagnetic", "kind_of_order_is_decided_in_this_method": false}, "notes_on_the_results": {"notes": ["The remaining notes are on the crystal's structure and ground state.", "The magnetic order is undecided, since the lowest states are too close to rank with confidence."]}, "run_times": {"this_property": ["Our DFT code, r²SCAN single point with Bader charges (16 atoms, 1,152 k-points, spin-polarised): 3.7 min on 16 vCPUs (Intel Xeon)."]}}